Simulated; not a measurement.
{"series": "Bi clusters on Cu(100)", "what_changes": "the number of atoms", "about": "These values are gathered from the members' own records, and the series may have further members that aren't given here. A pair of members is compared in the methods that have both. The methods disagree on it if two put it in opposite orders, each by more than any stated margin, and it's otherwise too close to tell if one is within that margin. Signs are counted likewise. A percentage is null where the mean size is within the margin. Agreement between methods doesn't show that they're right.", "quantities": [{"quantity": "binding of the last atom, against a lone adatom, in eV", "methods_and_checks": ["Slab DFT in our DFT code, on the lowest flat and heaped clusters that a search with learned potentials and DFT found. Each semilocal method relaxed those, and any hybrid's or VASP's values are single points. A positive binding is a gain. One that breaks or much stretches a bond of the slab counts as reacted, and is used only where no other was found, or where most clusters react. A cluster is heaped if an atom sits on top of others, or stands over 1.2 Å above one and clearly further from the slab, so an upright one counts. Any other is called flat, and can be tilted, puckered or even three-dimensional. Either may be a saddle. This method missed our own marks against measurements. In r²SCAN+rVV10, dimers' binding on metals had a median error of 47% (0.09 eV; always guessing the measured median gives 34%), too strong in 6 of 14, with the right sign in 10 of 11 changes over 0.1 eV. Lone atoms' binding, nearly all on metals, had a median error of 26% (0.53 eV; always guessing the measured median gives 15%), too strong in 21 of 26, with the right sign in 48 of 62 changes over 0.1 eV. Whether the flat cluster of six is the lower gave the observed wetting in 50 of 59 pairs, and wrongly said 'wets' in 9 and 'does not wet' in 0, while guessing that metals alone are wetted gets 50. No nitride, silica or passivated face was among these. The search can miss a form's lowest cluster, and the slab, its mesh or a sheet's cell can be too small. A search of twice the effort from another seed, on 25 random pairs whose surface mostly stays intact, ended over 0.1 eV lower for 8 of 129 structures and as much higher for 1 (by at most 1.2 eV, or 11% of that one's binding against free atoms). It found 6 forms that the first hadn't, and missed 3. With a denser mesh (and a metal one layer thicker) or a wider sheet, the binding per atom of 12 clusters of four against free atoms moved by at most 0.09 eV (2%). Heaped less flat moved by at most 0.11 eV (10% of its mean size), but for one case whose new search missed the lowest heap, by 2.0 eV."], "members": [{"member": "2 atoms", "r²SCAN+rVV10": 0.19, "RPBE": 0.21, "PBEsol": 0.23}, {"member": "3 atoms", "r²SCAN+rVV10": 0.04, "RPBE": 0.03, "PBEsol": 0.06}, {"member": "4 atoms", "r²SCAN+rVV10": 0.22, "RPBE": 0.31, "PBEsol": 0.32}], "agreement": {"margin": 0.05, "all methods": {"on_each_member's_sign": {"agree": 2, "disagree": 0, "too_close_to_tell": 1}, "on_each_pair's_order": {"agree": 2, "disagree": 0, "too_close_to_tell": 1}}, "RPBE against r²SCAN+rVV10": {"on_each_member's_sign": {"agree": 2, "disagree": 0, "too_close_to_tell": 1}, "on_each_pair's_order": {"agree": 2, "disagree": 0, "too_close_to_tell": 1}, "mean_difference": 0.0333, "mean_absolute_difference_as_percent_of_the_mean_size": 26.7, "mean_absolute_difference_in_changes_between_members_as_percent_of_their_mean_size": 55.6}, "PBEsol against r²SCAN+rVV10": {"on_each_member's_sign": {"agree": 2, "disagree": 0, "too_close_to_tell": 1}, "on_each_pair's_order": {"agree": 2, "disagree": 0, "too_close_to_tell": 1}, "mean_difference": 0.0533, "mean_absolute_difference_as_percent_of_the_mean_size": 35.6, "mean_absolute_difference_in_changes_between_members_as_percent_of_their_mean_size": 44.4}}}]}